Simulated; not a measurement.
{"formula": "Rb2Zr6O13", "space_group": "C2/m", "property": "effective masses", "method": {"name": "r²SCAN without spin–orbit coupling or phonons, as the bare bands' conductivity masses, averaged over each edge's carriers at 300 K", "program": "The DFT code and BoltzTraP2 26.3.1"}, "notes": ["A carrier's mass is the harmonic mean over directions.", "The distance to the next band is the least at one k-point, among the states within 0.1 eV of the edge.", "Coordinates of k are in the reciprocal axes of the conventional cell.", "The remaining notes are on the crystal's structure and ground state.", "The gap in r²SCAN is typically 20 to 30% too narrow, by our tests."], "caution": "Some of these results are doubtful; see the notes after them.", "values": {"electron_mass_mₑ": 3.0, "electron_masses_by_direction_mₑ": {"at 7° from the normal to the bc plane": 1.8, "along b": 3.6, "at 7° from c": 6.6}, "electron_density_of_states_mass_mₑ": 7.3, "effective_density_of_conduction_states_at_300_K_per_cm3": 4.9e+20, "conduction_bottom_at": "zone-boundary point k = (0.5, 0.5, −0.5)", "distance_to_the_next_conduction_band_eV": 0.0, "hole_mass_mₑ": 12, "hole_masses_by_direction_mₑ": {"along b": 5.2, "at 7° from [10−1]": 31, "at 20° from the normal to the ab plane": 43}, "hole_density_of_states_mass_mₑ": 12, "effective_density_of_valence_states_at_300_K_per_cm3": 1.1e+21, "valence_top_at": "zone-boundary point k = (0.5, 0.5, 0)", "distance_to_the_next_valence_band_eV": 0.0}, "structure": {"cell": {"a": 17.059, "b": 4.022, "c": 9.856, "beta": 99.17}, "sites": [["Rb", "4i", 0.4562, 0, 0.2507], ["Zr", "4i", 0.1131, 0, 0.093], ["Zr", "4i", 0.1706, 0, 0.4349], ["Zr", "4i", 0.2319, 0, 0.7767], ["O", "2a", 0, 0, 0], ["O", "4i", 0.0783, 0, 0.2899], ["O", "4i", 0.1376, 0, 0.6185], ["O", "4i", 0.1639, 0, 0.9161], ["O", "4i", 0.2357, 0, 0.2429], ["O", "4i", 0.293, 0, 0.5731], ["O", "4i", 0.3545, 0, 0.8832]], "relaxed_in": "r²SCAN", "starting_structure": "a guess, made by putting other elements into another crystal's structure, and relaxing or resizing it with learned potentials"}, "ground_state": {"method": "r²SCAN", "program": "dft", "energy_above_hull_meV_per_atom": 15, "magnetic_order": "none"}, "notes_on_the_results": {"on_the_method": {"known_error": "We have no test on bands as narrow as its electrons' and holes', whose masses depend strongly on the functional, and whose real carriers often hop as small polarons."}}, "run_times": {"this_property": ["r²SCAN single point with band energies, 6 runs (21 atoms, 36 k-points): from 5 s (bands at 50 k-points) to 32 s (bands at 280 k-points) on 16 vCPUs, summing to 2.1 min.", "r²SCAN single point with band energies (21 atoms, 36 k-points, bands at 1 k-point): 9 s on 4 vCPUs (Intel Xeon).", "BoltzTraP2, band interpolation and Boltzmann transport (21 atoms, 11 bands, 643 irreducible k-points): 26 s on 4 vCPUs (AMD EPYC).", "Together these used 36 vCPU-minutes."]}}